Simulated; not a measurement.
{"material": "Fm-3m Rh₂P(110) on I-42d MgGeP₂(110)", "family": "metals on semiconductors and insulators", "design": {"substrate": "MgGeP2", "film": "Rh2P", "fit": 1}, "method": "One abrupt interface between two stoichiometric slabs in vacuum, at 0 K, with the film strained to the substrate. Indices are on the axes of each space group's standard setting. Each crystal was relaxed beforehand in r²SCAN+rVV10 in VASP. The learned potential PET-MAD ranked its faces and endings, and with D3 chose the arrangement, and but for magnetic metals and some other magnets set the film's thinning and inner displacements and each slab's far face, which DFT holds as they are. r²SCAN+rVV10 in our DFT code (PAW, 480 eV, dipole correction) relaxed up to 6 Å on each side of the interface, and the same atoms of each slab alone, for up to three pairs of endings. The values are those of the pair with the highest work of separation less the cost of its two cuts, which is the potential's less what the bare slabs gain in DFT. Band edges are those of the unstrained bulk crystals in HSE06, plus any spin–orbit shift from r²SCAN in VASP, lined up by the atoms' potentials in each slab's middle, and followed to the interface along any field there.", "check_against_measurements": {"summary": "The barriers were compared with published measurements on 249 pairs, whatever face was measured and with a pair's two barriers related by its measured gap, and were 0.45 eV off for electrons and 0.53 for holes (root mean square), with the largest misses on wide gaps. Their differences between two substrates under one metal beat predicting none, though for electrons only narrowly without the gaps of over 5 eV, but those between two metals on one substrate didn't: they were 0.44 eV off against 0.38, though 70% of those measured at 0.2 eV or more had the right sign. The works were compared with those of 62 pairs, mostly from liquid drops on ceramics or glass and then raised by 28% (the median by which the solid metals' calculated surface energies exceed their liquids' measured surface tensions), and were 0.76 J/m² too high on average, most of all on nitrides, SiC and diamond, and their differences were worse than predicting none (1.04 against 0.54 J/m²). The dipole is unchecked. Where two metals' barriers were calculated to differ by 0.65 eV or more, the measured difference was typically a third of that, so a ranking of metals is the calculation's, and may not hold in real contacts. The 25 electron barriers that were calculated at 0.6 eV or less, with 1.5 eV or more for holes, were 0.5 eV too low on average. About a fifth of the library was added after this comparison: most of its magnets, ordered alloys and semimetals, every crystal of over 24 atoms, and those with Pr, Nd or a noble gas. Eleven electron barriers with those metals, seven of them Cr's, were then 0.77 eV off, or 0.43 without Cr on BN, which was 2.2 eV too low. Three more were stopped unfinished.", "properties": {"electron barrier": {"bar": "missed, with an error in a change of substrate of 0.63 eV, against a bar of 0.40 and 1.31 for predicting no change", "least_change_taken_as_resolved": "0.65 eV"}, "hole barrier": {"bar": "missed, with an error in a change of substrate of 0.80 eV, against a bar of 0.40 and 1.71 for predicting no change", "least_change_taken_as_resolved": "0.8 eV"}}, "failed": {"a barrier's change between two metals on one substrate": "an error of 0.44 eV, against a bar of 0.40 and 0.38 for predicting no change", "work of separation": "an error in a change of 1.04 J/m², against a bar of 0.45 and 0.54 for predicting no change"}}, "known_limit": "Against measurements of liquid metals on crystals with a gap, this method's works of separation did worse than predicting no change. They are those of ideal, clean faces, and can be many times the measured ones, above all on diamond, SiC and nitrides. Our DFT code often warns that a k-mesh, which is shifted off Γ, lacks the crystal's symmetry. For 107 bulk crystals with that warning, the HSE06 gaps were within 0.1 eV of VASP's. Its effect on the slabs is untested.", "warnings": ["Nothing tests how far the two crystals would react in time, or whether this interface could be grown. Other faces, endings or oxygen contents can give very different values."], "substrate": {"formula": "MgGeP2", "space_group": "I-42d", "lattice_lengths_A": [5.746, 5.746, 10.588], "face": "(110)", "cells_in_the_ending": 1, "outer_planes_before_relaxing": "MgGeP₂, MgGeP₂ at 2.2 Å", "on_the_relaxed_bare_face": "each element's outermost atom lies at a depth of 0.0 Å for P, 0.7 Å for Mg and 0.8 Å for Ge", "hse06_gap_eV": 2.09, "r2scan_rvv10_gap_without_spin_orbit_coupling_eV": 1.67, "spin_orbit_coupling_included": true, "bare_ionisation_energy_eV": 5.79, "bare_electron_affinity_eV": 3.71}, "film": {"formula": "Rh2P", "space_group": "Fm-3m", "lattice_lengths_A": [5.498, 5.498, 5.498], "face": "(110)", "cells_in_the_ending": 1, "outer_planes_before_relaxing": "Rh₂P, Rh₂P at 1.9 Å", "on_the_relaxed_bare_face": "each element's outermost atom lies at a depth of 0.0 Å for P and 0.1 Å for Rh", "note": "The lattice lengths are the unstrained crystal's, and the bare levels the strained film's.", "bare_work_function_eV": 4.94}, "fit": "2 cells of Rh₂P(110) on 1 of MgGeP₂(110), with [1-12] along [1-11], in 43.0 Å² and 72 atoms; the film is strained by +4.5% and −3.7% in the plane and −1.3% along its normal", "values": {"electron_barrier_eV": 0.87, "hole_barrier_eV": 1.21, "work_of_separation_J_per_m2": 2.36, "shortest_distance_across_A": 2.24, "interface_dipole_eV": 0.37}, "standard_errors": {}, "definitions": {"electron_barrier_eV": "The substrate's conduction edge less the Fermi level.", "hole_barrier_eV": "The Fermi level less the substrate's valence edge.", "work_of_separation_J_per_m2": "The energy to part the interface into two relaxed slabs, with the film still strained.", "shortest_distance_across_A": "The shortest distance between an atom of the substrate and one of the film.", "interface_dipole_eV": "How far joining raises the film's levels against the substrate's, from where a common vacuum level puts them."}, "search": ["the learned potential PET-MAD, with D3's dispersion, relaxed 32 placings, and has a work of separation of 2.58 J/m² for this one", "MgGeP₂ ends, before relaxing and in one cell of its face, in MgGeP₂, MgGeP₂ at 2.2 Å", "Rh₂P ends, before relaxing and in one cell of its face, in Rh₂P, Rh₂P at 1.9 Å"], "other_endings": [], "bonding": "shortest distance across 2.24 Å (Rh–P, the film's atom first); contacts within 1.17 times their covalent radii and 0.7 Å of both atoms' shortest: Rh–P 9.3 per nm² at 2.24–2.40 Å, P–Mg 2.3 per nm² at 2.63 Å, Rh–Ge 4.6 per nm² at 2.64–2.90 Å, Rh–Mg 4.6 per nm² at 2.89 Å", "structure": {"cell_A": [[6.673, 0.0, 0.0], [-1.726, 6.446, 0.0], [0.0, 0.0, 43.2]], "symbols": "P Mg Ge P P Mg Ge P P Mg Ge P P Mg Ge P P Mg Ge P P Mg Ge P P Mg Ge P P Mg Ge P P Mg Ge P Rh Rh P Rh Rh P Rh Rh P Rh Rh P Rh Rh P Rh Rh P Rh Rh P Rh Rh P Rh Rh P Rh Rh P Rh Rh P Rh Rh P", "substrate_atoms": 36, "positions_from_the_learned_potential_A": [[4.84, 3.84, 7.55], [-1.49, 6.23, 8.23], [2.94, 3.09, 8.35], [2.57, 0.84, 7.92], [1.49, 4.1, 9.81], [5.8, 3.23, 9.86], [1.64, 6.43, 9.94], [5.57, 0.72, 10.12], [2.24, 0.7, 11.87], [2.47, 3.22, 12.01], [-1.7, 6.44, 12.02], [4.86, 4.12, 12.09], [5.7, 0.9, 13.91], [1.61, 6.45, 14.03], [-0.86, 3.22, 14.03], [1.35, 3.93, 14.16], [4.69, 3.93, 15.94], [-1.73, 6.45, 16.07], [2.47, 3.22, 16.07], [2.36, 0.9, 16.19], [1.5, 4.13, 17.97], [-0.86, 3.22, 18.1], [1.61, 6.45, 18.1], [5.55, 0.71, 18.22], [2.2, 0.72, 19.99], [2.47, 3.24, 20.14], [4.94, 6.44, 20.12], [4.85, 4.12, 20.3], [5.68, 0.91, 22.01], [3.33, 0.0, 22.1], [-0.81, 3.22, 22.2], [1.38, 3.96, 22.33], [4.81, 3.92, 24.23], [0.04, 0.01, 24.08], [2.57, 3.14, 24.14], [2.45, 0.81, 24.3], [0.27, 4.94, 35.62], [2.37, 3.33, 35.62], [2.18, 0.91, 35.65], [1.12, 1.72, 33.76], [3.24, 0.09, 33.76], [1.32, 4.13, 33.78], [4.46, 1.72, 31.87], [6.57, 0.1, 31.87], [2.18, 0.91, 31.87], [1.12, 1.72, 29.96], [3.24, 0.1, 29.97], [1.32, 4.13, 29.97], [4.45, 1.74, 28.1], [2.36, 3.32, 28.05], [2.18, 0.92, 28.05], [1.2, 1.7, 26.06], [3.32, 0.05, 26.21], [1.28, 4.16, 26.2], [4.47, 1.71, 35.62], [6.57, 0.1, 35.62], [4.65, 4.14, 35.65], [3.59, 4.95, 33.76], [5.71, 3.32, 33.76], [5.52, 0.91, 33.78], [0.26, 4.94, 31.87], [2.38, 3.32, 31.87], [4.66, 4.13, 31.87], [3.6, 4.95, 29.95], [5.71, 3.32, 29.98], [5.52, 0.91, 29.97], [0.24, 4.95, 28.1], [6.57, 0.1, 28.03], [4.65, 4.13, 28.04], [3.62, 4.88, 26.08], [5.78, 3.27, 26.16], [5.5, 0.94, 26.2]], "relaxed_positions_A": [[4.84, 3.84, 7.55], [-1.49, 6.23, 8.23], [2.94, 3.09, 8.35], [2.57, 0.84, 7.92], [1.49, 4.1, 9.81], [5.8, 3.23, 9.86], [1.64, 6.43, 9.94], [5.57, 0.72, 10.12], [2.24, 0.7, 11.87], [2.47, 3.22, 12.01], [-1.7, 6.44, 12.02], [4.86, 4.12, 12.09], [5.7, 0.9, 13.91], [1.61, 6.45, 14.03], [-0.86, 3.22, 14.03], [1.35, 3.93, 14.16], [4.69, 3.93, 15.94], [-1.73, 6.45, 16.07], [2.47, 3.22, 16.07], [2.36, 0.9, 16.19], [1.5, 4.13, 17.97], [-0.86, 3.22, 18.1], [1.61, 6.45, 18.1], [5.55, 0.71, 18.22], [2.2, 0.72, 19.98], [2.48, 3.23, 20.14], [4.94, 6.44, 20.12], [4.85, 4.12, 20.29], [5.68, 0.92, 22.01], [3.34, -0.02, 22.08], [-0.82, 3.24, 22.21], [1.4, 3.93, 22.33], [4.77, 3.9, 24.24], [0.01, -0.0, 24.1], [2.58, 3.02, 24.12], [2.42, 0.69, 24.29], [0.28, 4.95, 35.67], [2.38, 3.34, 35.66], [2.19, 0.93, 35.69], [1.13, 1.74, 33.8], [3.25, 0.11, 33.8], [1.33, 4.15, 33.82], [4.47, 1.73, 31.91], [6.59, 0.11, 31.91], [2.19, 0.92, 31.91], [1.13, 1.72, 29.99], [3.24, 0.11, 30.0], [1.33, 4.15, 30.01], [4.46, 1.76, 28.13], [2.36, 3.34, 28.08], [2.18, 0.94, 28.07], [1.25, 1.75, 26.02], [3.32, 0.05, 26.24], [1.26, 4.18, 26.25], [4.48, 1.72, 35.67], [6.58, 0.12, 35.66], [4.67, 4.15, 35.69], [3.6, 4.96, 33.8], [5.73, 3.33, 33.8], [5.53, 0.92, 33.82], [0.27, 4.95, 31.91], [2.39, 3.33, 31.91], [4.67, 4.14, 31.91], [3.62, 4.96, 29.98], [5.72, 3.33, 30.01], [5.53, 0.92, 30.0], [0.24, 4.96, 28.14], [6.59, 0.13, 28.03], [4.65, 4.14, 28.06], [3.6, 4.86, 26.11], [5.78, 3.28, 26.17], [5.49, 0.96, 26.24]], "largest_force_eV_per_A": 0.051}, "run_times": ["structure search with the learned potential PET-MAD and D3 (72 atoms): 128 s on 16 vCPUs (Intel Xeon).", "r²SCAN+rVV10 potentials and edges of a bulk crystal in our DFT code (8 atoms): 5 s on 16 vCPUs (AMD EPYC).", "HSE06 band edges of a bulk crystal in our DFT code (8 atoms): 10 s on 16 vCPUs (AMD EPYC).", "r²SCAN+rVV10 relaxation of a slab in our DFT code, 3 runs (36 to 72 atoms): 33 to 232 s each on 16 vCPUs (AMD EPYC, Intel Xeon).", "r²SCAN+rVV10 single point of a slab in our DFT code, 3 runs (36 to 72 atoms): 34 to 143 s each on 16 vCPUs (AMD EPYC, Intel Xeon)."]}